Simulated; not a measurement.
{"series": "Vacancies, alone or with a guest, diffusing along the Σ11 (113)[1-10] symmetric tilt boundary of TiN (rock salt)", "what_changes": "the moving element", "about": "These values are gathered from the members' own records, and the series may have further members that aren't given here. A pair of members is compared in the methods that have both. The methods disagree on it if two put it in opposite orders, each by more than any stated margin, and it's otherwise too close to tell if one is within that margin. Signs are counted likewise. A percentage is null where the mean size is within the margin. Agreement between methods doesn't show that they're right.", "quantities": [{"quantity": "migration barrier in the easiest direction, in eV", "methods_and_checks": ["r²SCAN forms and saddles in the DFT code, from a learned potential's search, with the other methods as single points on those structures, scaled to their own lattices. They're at 0 K, with one defect in a small periodic cell. Each migration barrier counts from the lowest state in its own cell, so a boundary that binds the mover can have a higher one than the crystal and still carry more. A migration barrier leaves out the cost of forming the defect. No antisites were sought. Too few measurements could be compared to pass or fail our migration barriers in conducting compounds. The mean error of r²SCAN was 1.56 eV for 3 loosely measured activation energies of guests in films of TiN (205% of their size, with all of ours too high). Such measurements disagree widely, and a film may have open gaps between its grains."], "members": [{"member": "the N vacancy", "r²SCAN": 0.96, "PBEsol": 0.77, "RPBE": 0.78}, {"member": "O in place of N, with one N vacancy", "r²SCAN": 2.17, "PBEsol": 2.1, "RPBE": 1.93}, {"member": "Al in place of Ti, with one Ti vacancy", "note": "For Al in place of Ti, with one Ti vacancy, at the boundary: the final single point at its highest point along [1-10] is magnetic, which lowers it by 0.10 eV in r²SCAN, and it wasn't relaxed in that state.", "r²SCAN": 2.46, "PBEsol": 2.43, "RPBE": 2.48}, {"member": "Si in place of Ti, with one Ti vacancy", "r²SCAN": 2.62, "PBEsol": 2.84, "RPBE": 2.44}, {"member": "the Ti vacancy", "note": "For the Ti vacancy, at the boundary: the final single point at its highest point along [1-10] is magnetic, which lowers it by 0.06 eV in r²SCAN, and it wasn't relaxed in that state.", "r²SCAN": 1.29, "PBEsol": 1.23, "RPBE": 1.24}, {"member": "Cu in place of Ti, with one Ti vacancy", "r²SCAN": 1.93, "PBEsol": 1.85, "RPBE": 1.81}], "agreement": {"margin": 0.05, "all methods": {"on_each_member's_sign": {"agree": 6, "disagree": 0}, "on_each_pair's_order": {"agree": 14, "disagree": 0, "too_close_to_tell": 1}}, "PBEsol against r²SCAN": {"on_each_member's_sign": {"agree": 6, "disagree": 0}, "on_each_pair's_order": {"agree": 15, "disagree": 0}, "mean_difference": -0.035, "mean_absolute_difference_as_percent_of_the_mean_size": 5.7, "mean_absolute_difference_in_changes_between_members_as_percent_of_their_mean_size": 18.3}, "RPBE against r²SCAN": {"on_each_member's_sign": {"agree": 6, "disagree": 0}, "on_each_pair's_order": {"agree": 14, "disagree": 0, "too_close_to_tell": 1}, "mean_difference": -0.125, "mean_absolute_difference_as_percent_of_the_mean_size": 6.9, "mean_absolute_difference_in_changes_between_members_as_percent_of_their_mean_size": 14.5}}}, {"quantity": "segregation energy of the lowest state, in eV (negative where it's bound)", "methods_and_checks": [{"for": ["the N vacancy", "O in place of N, with one N vacancy", "Al in place of Ti, with one Ti vacancy", "Si in place of Ti, with one Ti vacancy", "the Ti vacancy"], "about": "r²SCAN forms and saddles in the DFT code, from a learned potential's search, with the other methods as single points on those structures, scaled to their own lattices. They're at 0 K, with one defect in a small periodic cell. Each migration barrier counts from the lowest state in its own cell, so a boundary that binds the mover can have a higher one than the crystal and still carry more. A migration barrier leaves out the cost of forming the defect. No antisites were sought. Too few measurements could be compared to pass or fail our migration barriers in conducting compounds. The mean error of r²SCAN was 1.56 eV for 3 loosely measured activation energies of guests in films of TiN (205% of their size, with all of ours too high). Such measurements disagree widely, and a film may have open gaps between its grains."}, {"for": ["Cu in place of Ti, with one Ti vacancy"], "about": "r²SCAN forms and saddles in the DFT code, from a learned potential's search, with the other methods as single points on those structures, scaled to their own lattices. They're at 0 K, with one defect in a small periodic cell. Each migration barrier counts from the lowest state in its own cell, so a boundary that binds the mover can have a higher one than the crystal and still carry more. A migration barrier leaves out the cost of forming the defect. No antisites were sought. Too few measurements could be compared to pass or fail our migration barriers in conducting compounds. The mean error of r²SCAN was 1.56 eV for 3 loosely measured activation energies of guests in films of TiN (205% of their size, with all of ours too high). Such measurements disagree widely, and a film may have open gaps between its grains. The perfect crystal's energy, from which a segregation energy counts, is corrected to a cell of 432 sites, by r²SCAN's change there, in every method. "}], "members": [{"member": "the N vacancy", "r²SCAN": 0.1, "PBEsol": 0.07, "RPBE": 0.24}, {"member": "O in place of N, with one N vacancy", "r²SCAN": -0.89, "PBEsol": -0.97, "RPBE": -0.65}, {"member": "Al in place of Ti, with one Ti vacancy", "note": "For Al in place of Ti, with one Ti vacancy, at the boundary: the final single point at its highest point along [1-10] is magnetic, which lowers it by 0.10 eV in r²SCAN, and it wasn't relaxed in that state.", "r²SCAN": -0.85, "PBEsol": -0.86, "RPBE": -0.8}, {"member": "Si in place of Ti, with one Ti vacancy", "r²SCAN": -2.25, "PBEsol": -2.06, "RPBE": -2.0}, {"member": "the Ti vacancy", "note": "For the Ti vacancy, at the boundary: the final single point at its highest point along [1-10] is magnetic, which lowers it by 0.06 eV in r²SCAN, and it wasn't relaxed in that state. ", "r²SCAN": -0.4, "PBEsol": -0.39, "RPBE": -0.37}, {"member": "Cu in place of Ti, with one Ti vacancy", "r²SCAN": -2.09, "PBEsol": -2.17, "RPBE": -1.99}], "agreement": {"margin": 0.05, "all methods": {"on_each_member's_sign": {"agree": 6, "disagree": 0}, "on_each_pair's_order": {"agree": 13, "disagree": 2}}, "PBEsol against r²SCAN": {"on_each_member's_sign": {"agree": 6, "disagree": 0}, "on_each_pair's_order": {"agree": 13, "disagree": 1, "too_close_to_tell": 1}, "mean_difference": 0.0, "mean_absolute_difference_as_percent_of_the_mean_size": 6.1, "mean_absolute_difference_in_changes_between_members_as_percent_of_their_mean_size": 9.7}, "RPBE against r²SCAN": {"on_each_member's_sign": {"agree": 6, "disagree": 0}, "on_each_pair's_order": {"agree": 13, "disagree": 0, "too_close_to_tell": 2}, "mean_difference": 0.135, "mean_absolute_difference_as_percent_of_the_mean_size": 12.3, "mean_absolute_difference_in_changes_between_members_as_percent_of_their_mean_size": 10.1}}}, {"quantity": "migration barrier in the easiest direction less the perfect crystal's, in eV", "methods_and_checks": ["r²SCAN forms and saddles in the DFT code, from a learned potential's search, with the other methods as single points on those structures, scaled to their own lattices. They're at 0 K, with one defect in a small periodic cell. Each migration barrier counts from the lowest state in its own cell, so a boundary that binds the mover can have a higher one than the crystal and still carry more. A migration barrier leaves out the cost of forming the defect. No antisites were sought. Too few measurements could be compared to pass or fail our migration barriers in conducting compounds. The mean error of r²SCAN was 1.56 eV for 3 loosely measured activation energies of guests in films of TiN (205% of their size, with all of ours too high). Such measurements disagree widely, and a film may have open gaps between its grains."], "members": [{"member": "the N vacancy", "r²SCAN": -2.82, "PBEsol": -2.94, "RPBE": -2.55}, {"member": "O in place of N, with one N vacancy", "r²SCAN": -1.23, "PBEsol": -1.26, "RPBE": -1.08}, {"member": "Al in place of Ti, with one Ti vacancy", "note": "For Al in place of Ti, with one Ti vacancy, at the boundary: the final single point at its highest point along [1-10] is magnetic, which lowers it by 0.10 eV in r²SCAN, and it wasn't relaxed in that state.", "r²SCAN": -1.35, "PBEsol": -1.51, "RPBE": -1.0}, {"member": "Si in place of Ti, with one Ti vacancy", "r²SCAN": -1.09, "PBEsol": -1.13, "RPBE": -0.88}, {"member": "the Ti vacancy", "note": "For the Ti vacancy, at the boundary: the final single point at its highest point along [1-10] is magnetic, which lowers it by 0.06 eV in r²SCAN, and it wasn't relaxed in that state. ", "r²SCAN": -2.58, "PBEsol": -2.79, "RPBE": -2.3}, {"member": "Cu in place of Ti, with one Ti vacancy", "r²SCAN": -0.98, "PBEsol": -1.14, "RPBE": -0.81}], "agreement": {"margin": 0.05, "all methods": {"on_each_member's_sign": {"agree": 6, "disagree": 0}, "on_each_pair's_order": {"agree": 13, "disagree": 1, "too_close_to_tell": 1}}, "PBEsol against r²SCAN": {"on_each_member's_sign": {"agree": 6, "disagree": 0}, "on_each_pair's_order": {"agree": 14, "disagree": 0, "too_close_to_tell": 1}, "mean_difference": -0.12, "mean_absolute_difference_as_percent_of_the_mean_size": 7.2, "mean_absolute_difference_in_changes_between_members_as_percent_of_their_mean_size": 9.4}, "RPBE against r²SCAN": {"on_each_member's_sign": {"agree": 6, "disagree": 0}, "on_each_pair's_order": {"agree": 14, "disagree": 1}, "mean_difference": 0.238, "mean_absolute_difference_as_percent_of_the_mean_size": 14.2, "mean_absolute_difference_in_changes_between_members_as_percent_of_their_mean_size": 10.1}}}, {"quantity": "activation energy of that mover's dilute flux in the easiest direction less the perfect crystal's, in eV (with the segregation energy counted)", "methods_and_checks": [{"for": ["the N vacancy", "O in place of N, with one N vacancy", "Al in place of Ti, with one Ti vacancy", "Si in place of Ti, with one Ti vacancy", "the Ti vacancy"], "about": "r²SCAN forms and saddles in the DFT code, from a learned potential's search, with the other methods as single points on those structures, scaled to their own lattices. They're at 0 K, with one defect in a small periodic cell. Each migration barrier counts from the lowest state in its own cell, so a boundary that binds the mover can have a higher one than the crystal and still carry more. A migration barrier leaves out the cost of forming the defect. No antisites were sought. Too few measurements could be compared to pass or fail our migration barriers in conducting compounds. The mean error of r²SCAN was 1.56 eV for 3 loosely measured activation energies of guests in films of TiN (205% of their size, with all of ours too high). Such measurements disagree widely, and a film may have open gaps between its grains."}, {"for": ["Cu in place of Ti, with one Ti vacancy"], "about": "r²SCAN forms and saddles in the DFT code, from a learned potential's search, with the other methods as single points on those structures, scaled to their own lattices. They're at 0 K, with one defect in a small periodic cell. Each migration barrier counts from the lowest state in its own cell, so a boundary that binds the mover can have a higher one than the crystal and still carry more. A migration barrier leaves out the cost of forming the defect. No antisites were sought. Too few measurements could be compared to pass or fail our migration barriers in conducting compounds. The mean error of r²SCAN was 1.56 eV for 3 loosely measured activation energies of guests in films of TiN (205% of their size, with all of ours too high). Such measurements disagree widely, and a film may have open gaps between its grains. The perfect crystal's energy, from which a segregation energy counts, is corrected to a cell of 432 sites, by r²SCAN's change there, in every method. "}], "members": [{"member": "the N vacancy", "r²SCAN": -2.72, "PBEsol": -2.87, "RPBE": -2.3}, {"member": "O in place of N, with one N vacancy", "r²SCAN": -2.13, "PBEsol": -2.23, "RPBE": -1.74}, {"member": "Al in place of Ti, with one Ti vacancy", "note": "For Al in place of Ti, with one Ti vacancy, at the boundary: the final single point at its highest point along [1-10] is magnetic, which lowers it by 0.10 eV in r²SCAN, and it wasn't relaxed in that state.", "r²SCAN": -2.21, "PBEsol": -2.37, "RPBE": -1.8}, {"member": "Si in place of Ti, with one Ti vacancy", "r²SCAN": -3.34, "PBEsol": -3.19, "RPBE": -2.88}, {"member": "the Ti vacancy", "note": "For the Ti vacancy, at the boundary: the final single point at its highest point along [1-10] is magnetic, which lowers it by 0.06 eV in r²SCAN, and it wasn't relaxed in that state. ", "r²SCAN": -2.98, "PBEsol": -3.17, "RPBE": -2.67}, {"member": "Cu in place of Ti, with one Ti vacancy", "r²SCAN": -3.07, "PBEsol": -3.31, "RPBE": -2.8}], "agreement": {"margin": 0.05, "all methods": {"on_each_member's_sign": {"agree": 6, "disagree": 0}, "on_each_pair's_order": {"agree": 13, "disagree": 1, "too_close_to_tell": 1}}, "PBEsol against r²SCAN": {"on_each_member's_sign": {"agree": 6, "disagree": 0}, "on_each_pair's_order": {"agree": 13, "disagree": 1, "too_close_to_tell": 1}, "mean_difference": -0.115, "mean_absolute_difference_as_percent_of_the_mean_size": 6.0, "mean_absolute_difference_in_changes_between_members_as_percent_of_their_mean_size": 25.1}, "RPBE against r²SCAN": {"on_each_member's_sign": {"agree": 6, "disagree": 0}, "on_each_pair's_order": {"agree": 15, "disagree": 0}, "mean_difference": 0.377, "mean_absolute_difference_as_percent_of_the_mean_size": 13.7, "mean_absolute_difference_in_changes_between_members_as_percent_of_their_mean_size": 14.6}}}]}